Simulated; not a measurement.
{"material": "I-42m Cu₂CdSnTe₄(001) on I4/mmm Rb₂CaH₄(001)", "family": "junctions of semiconductors and insulators", "design": {"substrate": "Rb2CaH4", "film": "Cu2CdSnTe4", "fit": 1}, "method": "One abrupt interface between two stoichiometric slabs in vacuum, at 0 K, with the film strained to the substrate. Indices are on the axes of each space group's standard setting. Each crystal was relaxed beforehand in r²SCAN+rVV10 in VASP. The learned potential PET-MAD ranked its faces and endings, and with D3 chose the arrangement, and but for magnetic metals and some other magnets set the film's thinning and inner displacements and each slab's far face, which DFT holds as they are. r²SCAN+rVV10 in our DFT code (PAW, 480 eV, dipole correction) relaxed up to 6 Å on each side of the interface, and the same atoms of each slab alone, for up to three pairs of endings. The values are those of the pair with the highest work of separation less the cost of its two cuts, which is the potential's less what the bare slabs gain in DFT. Band edges are those of the unstrained bulk crystals in HSE06, plus any spin–orbit shift from r²SCAN in VASP, lined up by the atoms' potentials in each slab's middle, and followed to the interface along any field there.", "check_against_measurements": {"summary": "The valence offsets were compared with published measurements on 103 pairs, whatever face was measured, and the conduction offsets on 40, many of them derived from measured gaps. They were 0.91 and 0.93 eV off (root mean square). Half of the valence offsets were within 0.38 eV, but 19 missed by over 1 eV, and the worst by 3.9 eV. Sorted afterwards, those with a face that is said to be made neutral by a partly filled plane, or with a warning of a field, did no better than predicting no change, and those with a gap of over 6 eV were about 1.2 eV off. The work and the dipole are unchecked. About a fifth of the library was added after this comparison: most of its magnets, ordered alloys and semimetals, every crystal of over 24 atoms, and those with Pr, Nd or a noble gas.", "properties": {"valence offset": {"bar": "missed, with a mean error in a change of 0.92 eV, against a bar of 0.35 and 1.76 for predicting no change", "least_change_taken_as_resolved": "0.95 eV"}, "conduction offset": {"bar": "missed, with a mean error in a change of 0.70 eV, against a bar of 0.35 and 1.42 for predicting no change", "least_change_taken_as_resolved": "0.95 eV"}}}, "warnings": ["Spin–orbit coupling may close or invert Cu₂CdSnTe₄'s gap, which these edges don't allow for, so they may be out by a few tenths of an eV.", "Nothing tests how far the two crystals would react in time, or whether this interface could be grown. Other faces, endings or oxygen contents can give very different values."], "caution": "Some of these results are doubtful; see the notes after them.", "substrate": {"formula": "Rb2CaH4", "space_group": "I4/mmm", "lattice_lengths_A": [4.459, 4.459, 14.713], "face": "(001)", "cells_in_the_ending": 1, "outer_planes_before_relaxing": "RbH, CaH₂ at 2.3 Å", "on_the_relaxed_bare_face": "each element's outermost atom lies at a depth of 0.0 Å for H, 0.1 Å for Rb and 2.3 Å for Ca", "hse06_gap_eV": 4.43, "r2scan_rvv10_gap_without_spin_orbit_coupling_eV": 3.72, "spin_orbit_coupling_included": true, "bare_ionisation_energy_eV": 4.62, "bare_electron_affinity_eV": 0.19}, "film": {"formula": "Cu2CdSnTe4", "space_group": "I-42m", "lattice_lengths_A": [6.214, 6.214, 12.35], "face": "(001)", "cells_in_the_ending": 1, "outer_planes_before_relaxing": "Cu, Te₂ at 1.3 Å (the cut goes through a plane of Cu₂, and leaves it partly filled, with Cu)", "on_the_relaxed_bare_face": "each element's outermost atom lies at a depth of 0.0 Å for Te, 0.0 Å for Cu, 1.7 Å for Cd and 1.8 Å for Sn", "note": "The lattice lengths are the unstrained crystal's, and the bare levels the strained film's.", "hse06_gap_eV": 0.51, "r2scan_rvv10_gap_without_spin_orbit_coupling_eV": 0.17, "spin_orbit_coupling_included": true, "bare_ionisation_energy_eV": 4.89, "bare_electron_affinity_eV": 4.38}, "fit": "1 cell of Cu₂CdSnTe₄(001) on 2 of Rb₂CaH₄(001), with [100] along [1-10], in 39.8 Å² and 74 atoms; the film is strained by +1.5% and +1.5% in the plane and −2.0% along its normal", "values": {"valence_offset_eV": 1.79, "conduction_offset_eV": -2.13, "work_of_separation_J_per_m2": 0.56, "shortest_distance_across_A": 1.6, "interface_dipole_eV": 2.06, "alignment": "straddling (type I), with the lower conduction edge in Cu₂CdSnTe₄ and the higher valence edge in Cu₂CdSnTe₄"}, "standard_errors": {}, "definitions": {"valence_offset_eV": "The film's valence edge less the substrate's.", "conduction_offset_eV": "The film's conduction edge less the substrate's.", "work_of_separation_J_per_m2": "The energy to part the interface into two relaxed slabs, with the film still strained.", "shortest_distance_across_A": "The shortest distance between an atom of the substrate and one of the film.", "interface_dipole_eV": "How far joining raises the film's levels against the substrate's, from where a common vacuum level puts them."}, "search": ["the learned potential PET-MAD, with D3's dispersion, relaxed 32 placings, and has a work of separation of 0.64 J/m² for this one", "Rb₂CaH₄ ends, before relaxing and in one cell of its face, in RbH, CaH₂ at 2.3 Å", "Cu₂CdSnTe₄ ends, before relaxing and in one cell of its face, in Cu, Te₂ at 1.3 Å (the cut goes through a plane of Cu₂, and leaves it partly filled, with Cu)"], "other_endings": [], "bonding": "shortest distance across 1.60 Å (Cu–H, the film's atom first); contacts within 1.17 times their covalent radii and 0.7 Å of both atoms' shortest: Cu–H 2.5 per nm² at 1.60 Å, Te–Rb 10.1 per nm² at 3.68–3.75 Å", "structure": {"cell_A": [[4.459, 4.459, 0.0], [-4.459, 4.459, 0.0], [0.0, 0.0, 57.6]], "symbols": "H Rb Ca H H Rb H H Rb Ca H H Rb H H Rb Ca H H Rb H H Rb Ca H H Rb H H Rb Ca H H Rb H H Rb Ca H H Rb H Cu Te Te Cd Sn Te Te Cu Cu Te Te Cd Sn Te Te Cu Cu Te Te Cd Sn Te Te Cu Cu Te Te Cd Sn Te Te Cu", "substrate_atoms": 42, "positions_from_the_learned_potential_A": [[0.0, 8.91, 6.9], [-2.23, 6.68, 7.0], [4.46, 4.46, 9.19], [2.23, 4.46, 9.21], [0.0, 6.69, 9.21], [2.23, 2.23, 11.36], [4.46, 4.46, 11.49], [2.23, 2.23, 14.24], [0.0, 0.0, 14.36], [2.23, 2.23, 16.54], [-0.0, 6.69, 16.54], [2.23, 4.46, 16.54], [4.46, 4.46, 18.72], [2.23, 2.23, 18.84], [0.0, 0.0, 21.6], [2.23, 2.23, 21.72], [0.0, 0.01, 23.9], [-2.21, 4.46, 23.87], [0.0, 2.26, 23.87], [-2.22, 6.7, 26.14], [0.01, 8.9, 26.07], [0.0, 4.45, 6.9], [2.23, 6.68, 7.0], [-0.0, 4.46, 9.19], [-2.23, 4.46, 9.21], [0.0, 2.23, 9.21], [2.23, 6.69, 11.36], [-0.0, 4.46, 11.49], [-2.23, 2.23, 14.24], [0.0, 4.46, 14.36], [2.23, 6.69, 16.54], [-0.0, 2.23, 16.54], [-2.23, 4.46, 16.54], [-0.0, 4.46, 18.72], [2.23, 6.69, 18.84], [0.0, 4.46, 21.6], [-2.23, 2.23, 21.72], [0.0, 4.47, 23.85], [2.21, 4.48, 23.87], [0.01, 6.68, 23.86], [-2.23, 2.25, 26.15], [0.01, 4.45, 26.33], [0.02, 8.89, 50.69], [-2.02, 4.36, 50.7], [2.05, 4.49, 50.7], [-2.22, 6.65, 49.01], [2.24, 6.66, 48.95], [-0.01, 2.2, 47.24], [0.03, 6.67, 47.24], [0.01, 4.44, 45.94], [0.01, 8.9, 45.95], [2.24, 4.41, 44.65], [-2.22, 4.46, 44.65], [2.24, 6.66, 42.92], [-2.21, 6.66, 42.92], [-0.01, 6.67, 41.19], [0.04, 2.2, 41.19], [0.01, 8.9, 39.89], [0.01, 4.44, 39.9], [-2.22, 4.41, 38.6], [2.24, 4.46, 38.6], [-2.21, 6.66, 36.87], [2.25, 6.66, 36.87], [-0.01, 2.21, 35.14], [0.04, 6.66, 35.14], [0.01, 4.44, 33.84], [0.01, 8.9, 33.85], [2.24, 4.42, 32.55], [-2.23, 4.45, 32.55], [2.24, 6.67, 30.8], [-2.21, 6.66, 30.84], [-0.03, 6.72, 29.1], [0.06, 2.16, 29.1], [0.01, 4.44, 27.94]], "relaxed_positions_A": [[0.0, 8.91, 6.9], [-2.23, 6.68, 7.0], [4.46, 4.46, 9.19], [2.23, 4.46, 9.21], [0.0, 6.69, 9.21], [2.23, 2.23, 11.36], [4.46, 4.46, 11.49], [2.23, 2.23, 14.24], [0.0, 0.0, 14.36], [2.23, 2.23, 16.54], [0.0, 6.69, 16.54], [2.23, 4.46, 16.54], [4.46, 4.46, 18.72], [2.23, 2.23, 18.84], [0.0, 0.0, 21.6], [2.23, 2.23, 21.72], [0.0, 0.0, 23.89], [-2.21, 4.46, 23.9], [0.0, 2.25, 23.89], [-2.22, 6.69, 26.13], [0.01, 8.91, 26.07], [0.0, 4.45, 6.9], [2.23, 6.68, 7.0], [-0.0, 4.46, 9.19], [-2.23, 4.46, 9.21], [0.0, 2.23, 9.21], [2.23, 6.69, 11.36], [0.0, 4.46, 11.49], [-2.23, 2.23, 14.24], [0.0, 4.46, 14.36], [2.23, 6.69, 16.54], [0.0, 2.23, 16.54], [-2.23, 4.46, 16.54], [0.0, 4.46, 18.72], [2.23, 6.69, 18.84], [0.0, 4.46, 21.6], [-2.23, 2.23, 21.72], [0.0, 4.46, 23.86], [2.21, 4.47, 23.9], [0.01, 6.67, 23.88], [-2.23, 2.24, 26.14], [0.01, 4.45, 26.34], [0.01, 8.89, 50.69], [-2.02, 4.36, 50.7], [2.05, 4.5, 50.7], [-2.22, 6.66, 49.02], [2.24, 6.66, 48.95], [-0.01, 2.21, 47.24], [0.03, 6.68, 47.24], [0.01, 4.44, 45.95], [0.01, 8.9, 45.95], [2.24, 4.41, 44.65], [-2.22, 4.46, 44.65], [2.24, 6.67, 42.93], [-2.21, 6.67, 42.92], [-0.01, 6.67, 41.2], [0.04, 2.21, 41.2], [0.01, 8.9, 39.9], [0.01, 4.44, 39.9], [-2.22, 4.41, 38.6], [2.24, 4.46, 38.6], [-2.22, 6.67, 36.88], [2.24, 6.67, 36.87], [-0.01, 2.21, 35.15], [0.04, 6.67, 35.15], [0.01, 4.44, 33.85], [0.01, 8.9, 33.85], [2.24, 4.44, 32.55], [-2.23, 4.45, 32.55], [2.24, 6.67, 30.79], [-2.22, 6.67, 30.86], [-0.05, 6.72, 29.11], [0.07, 2.17, 29.1], [0.01, 4.44, 27.94]], "largest_force_eV_per_A": 0.033}, "notes_on_the_results": {"known_limit": "Our DFT code often warns that a k-mesh, which is shifted off Γ, lacks the crystal's symmetry. For 107 bulk crystals with that warning, the HSE06 gaps were within 0.1 eV of VASP's. Its effect on the slabs is untested. ", "warnings": ["Cu₂CdSnTe₄'s bare levels, and so the dipole, are those of its partly filled plane, and may be far from a real surface's. So may the line-up, where the crystals hardly bond.", "Alone, the slab of Cu₂CdSnTe₄ has rearranged, moving an atom of Cu by 1.3 Å. Its bare levels are that slab's, and the work is measured against it."]}, "run_times": ["structure search with the learned potential PET-MAD and D3 (74 atoms): 128 s on 16 vCPUs (AMD EPYC).", "r²SCAN+rVV10 potentials and edges of a bulk crystal in our DFT code, 2 runs (7 to 8 atoms): 8 to 9 s each on 16 vCPUs (AMD EPYC).", "HSE06 band edges of a bulk crystal in our DFT code, 2 runs (7 to 8 atoms): 9 to 22 s each on 16 vCPUs (Intel Xeon).", "r²SCAN+rVV10 relaxation of a slab in our DFT code, 3 runs (32 to 74 atoms): 34 to 222 s each on 16 vCPUs (Intel Xeon).", "r²SCAN+rVV10 single point of a slab in our DFT code, 3 runs (32 to 74 atoms): 19 to 226 s each on 16 vCPUs (Intel Xeon)."]}